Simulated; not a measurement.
{"material": "P6₃mc ZnO(11-20) on P-4m2 AlGaAs₂(112) [zincblende (110)]", "family": "junctions of semiconductors and insulators", "design": {"substrate": "AlGaAs2", "film": "ZnO", "fit": 1}, "method": "One abrupt interface between two stoichiometric slabs in vacuum, at 0 K, with the film strained to the substrate. Indices are on the axes of each space group's standard setting. Each crystal was relaxed beforehand in r²SCAN+rVV10 in VASP. The learned potential PET-MAD ranked its faces and endings, and with D3 chose the arrangement, and but for magnetic metals and some other magnets set the film's thinning and inner displacements and each slab's far face, which DFT holds as they are. r²SCAN+rVV10 in our DFT code (PAW, 480 eV, dipole correction) relaxed up to 6 Å on each side of the interface, and the same atoms of each slab alone, for up to three pairs of endings. The values are those of the pair with the highest work of separation less the cost of its two cuts, which is the potential's less what the bare slabs gain in DFT. Band edges are those of the unstrained bulk crystals in HSE06, plus any spin–orbit shift from r²SCAN in VASP, lined up by the atoms' potentials in each slab's middle, and followed to the interface along any field there.", "check_against_measurements": {"summary": "The valence offsets were compared with published measurements on 103 pairs, whatever face was measured, and the conduction offsets on 40, many of them derived from measured gaps. They were 0.91 and 0.93 eV off (root mean square). Half of the valence offsets were within 0.38 eV, but 19 missed by over 1 eV, and the worst by 3.9 eV. Sorted afterwards, those with a face that is said to be made neutral by a partly filled plane, or with a warning of a field, did no better than predicting no change, and those with a gap of over 6 eV were about 1.2 eV off. The work and the dipole are unchecked. About a fifth of the library was added after this comparison: most of its magnets, ordered alloys and semimetals, every crystal of over 24 atoms, and those with Pr, Nd or a noble gas.", "properties": {"valence offset": {"bar": "missed, with a mean error in a change of 0.92 eV, against a bar of 0.35 and 1.76 for predicting no change", "least_change_taken_as_resolved": "0.95 eV"}, "conduction offset": {"bar": "missed, with a mean error in a change of 0.70 eV, against a bar of 0.35 and 1.42 for predicting no change", "least_change_taken_as_resolved": "0.95 eV"}}}, "warnings": ["AlGaAs₂ is a small ordered cell, which stands for a crystal whose mixed atoms are usually disordered. Its gap and band edges may differ from a random one's by a few tenths of an eV.", "Nothing tests how far the two crystals would react in time, or whether this interface could be grown. Other faces, endings or oxygen contents can give very different values."], "substrate": {"formula": "AlGaAs2", "space_group": "P-4m2", "lattice_lengths_A": [3.996, 3.996, 5.672], "face": "(112)", "cells_in_the_ending": 1, "outer_planes_before_relaxing": "AlGaAs₂, AlGaAs₂ at 2.0 Å", "on_the_relaxed_bare_face": "each element's outermost atom lies at a depth of 0.0 Å for As, 0.7 Å for Ga and 0.7 Å for Al", "hse06_gap_eV": 1.75, "r2scan_rvv10_gap_without_spin_orbit_coupling_eV": 1.46, "spin_orbit_coupling_included": true, "bare_ionisation_energy_eV": 5.47, "bare_electron_affinity_eV": 3.72}, "film": {"formula": "ZnO", "space_group": "P6_3mc", "lattice_lengths_A": [3.232, 3.232, 5.202], "face": "(11-20)", "cells_in_the_ending": 1, "outer_planes_before_relaxing": "Zn₂O₂, Zn₂O₂ at 1.6 Å", "on_the_relaxed_bare_face": "each element's outermost atom lies at a depth of 0.0 Å for O and 0.2 Å for Zn", "note": "The lattice lengths are the unstrained crystal's, and the bare levels the strained film's.", "hse06_gap_eV": 2.52, "r2scan_rvv10_gap_without_spin_orbit_coupling_eV": 1.19, "spin_orbit_coupling_included": true, "bare_ionisation_energy_eV": 7.16, "bare_electron_affinity_eV": 4.64}, "fit": "3 cells of ZnO(11-20) on 2 of AlGaAs₂(112), with [1-100] along [1-10], in 90.5 Å² and 256 atoms; the film is strained by +2.6% and +0.9% in the plane and −1.8% along its normal", "values": {"valence_offset_eV": -1.41, "conduction_offset_eV": -0.64, "work_of_separation_J_per_m2": 1.16, "shortest_distance_across_A": 1.81, "interface_dipole_eV": 0.29, "alignment": "staggered (type II), with the lower conduction edge in ZnO and the higher valence edge in AlGaAs₂"}, "standard_errors": {}, "definitions": {"valence_offset_eV": "The film's valence edge less the substrate's.", "conduction_offset_eV": "The film's conduction edge less the substrate's.", "work_of_separation_J_per_m2": "The energy to part the interface into two relaxed slabs, with the film still strained.", "shortest_distance_across_A": "The shortest distance between an atom of the substrate and one of the film.", "interface_dipole_eV": "How far joining raises the film's levels against the substrate's, from where a common vacuum level puts them."}, "search": ["the learned potential PET-MAD, with D3's dispersion, relaxed 32 placings, and has a work of separation of 1.10 J/m² for this one", "AlGaAs₂ ends, before relaxing and in one cell of its face, in AlGaAs₂, AlGaAs₂ at 2.0 Å", "ZnO ends, before relaxing and in one cell of its face, in Zn₂O₂, Zn₂O₂ at 1.6 Å", "AlGaAs₂'s indices are on its ordered cell's axes, and its (112) is the (110) face of its parent zincblende"], "other_endings": [], "bonding": "shortest distance across 1.81 Å (O–Al, the film's atom first); contacts within 1.17 times their covalent radii and 0.7 Å of both atoms' shortest: O–Al 2.2 per nm² at 1.81–1.83 Å, O–Ga 1.1 per nm² at 1.95 Å, Zn–As 5.5 per nm² at 2.44–2.78 Å, Zn–Ga 1.1 per nm² at 2.76 Å", "structure": {"cell_A": [[5.651, 0.0, 0.0], [0.0, 16.013, 0.0], [0.0, 0.0, 56.0]], "symbols": "As Ga Al As As Ga Al As As Ga Al As As Ga Al As As Ga Al As As Ga Al As As Ga Al As As Ga Al As As Ga Al As As Ga Al As As Ga Al As As Ga Al As As Ga Al As As Ga Al As As Ga Al As As Ga Al As As Ga Al As As Ga Al As As Ga Al As As Ga Al As As Ga Al As As Ga Al As Zn Zn O O Zn Zn O O Zn Zn O O Zn Zn O O Zn Zn O O Zn Zn O O Zn Zn O O Zn Zn O O Zn Zn O O Zn Zn O O Zn Zn O O Zn Zn O O Zn Zn O O Zn Zn O O Zn Zn O O Zn Zn O O Zn Zn O O Zn Zn O O Zn Zn O O Zn Zn O O Zn Zn O O Zn Zn O O Zn Zn O O Zn Zn O O Zn Zn O O Zn Zn O O Zn Zn O O Zn Zn O O Zn Zn O O Zn Zn O O Zn Zn O O Zn Zn O O Zn Zn O O Zn Zn O O Zn Zn O O Zn Zn O O Zn Zn O O Zn Zn O O Zn Zn O O Zn Zn O O Zn Zn O O Zn Zn O O", "substrate_atoms": 88, "positions_from_the_learned_potential_A": [[4.04, 1.96, 6.72], [5.23, 3.95, 7.41], [5.23, 7.97, 7.4], [4.07, 5.96, 6.73], [1.42, 7.96, 8.97], [2.84, 1.95, 8.88], [2.84, 5.96, 8.86], [1.42, 3.96, 8.98], [4.21, 5.95, 10.93], [5.63, 7.95, 10.97], [5.64, 3.96, 10.98], [4.22, 1.96, 10.95], [1.41, 3.95, 12.95], [2.83, 5.95, 12.96], [2.83, 1.95, 12.96], [1.41, 7.96, 12.96], [4.24, 1.96, 14.96], [0.0, 3.96, 14.96], [0.0, 7.96, 14.96], [4.24, 5.96, 14.96], [1.41, 7.97, 16.96], [2.83, 1.96, 16.96], [2.83, 5.97, 16.96], [1.41, 3.97, 16.96], [4.24, 5.97, 18.96], [0.0, 7.98, 18.96], [0.0, 3.97, 18.96], [4.24, 1.97, 18.96], [1.41, 3.98, 20.96], [2.83, 5.98, 20.96], [2.83, 1.98, 20.96], [1.41, 7.99, 20.97], [4.23, 2.01, 22.93], [0.03, 4.02, 23.01], [0.1, 7.97, 23.04], [4.27, 6.0, 23.0], [1.66, 7.97, 24.99], [2.71, 1.97, 24.83], [3.01, 5.91, 25.11], [1.43, 3.99, 25.07], [4.45, 5.94, 27.08], [5.07, 15.99, 26.45], [5.61, 3.71, 27.05], [3.89, 2.01, 26.94], [4.04, 9.97, 6.72], [5.23, 11.96, 7.41], [5.23, 15.98, 7.4], [4.07, 13.96, 6.73], [1.42, 15.96, 8.97], [2.84, 9.96, 8.88], [2.84, 13.97, 8.86], [1.42, 11.97, 8.98], [4.21, 13.96, 10.93], [5.63, 15.96, 10.97], [5.64, 11.97, 10.98], [4.22, 9.97, 10.95], [1.41, 11.96, 12.95], [2.83, 13.96, 12.96], [2.83, 9.96, 12.96], [1.41, 15.96, 12.96], [4.24, 9.96, 14.96], [0.0, 11.97, 14.96], [0.0, 15.97, 14.96], [4.24, 13.97, 14.96], [1.41, 15.97, 16.96], [2.83, 9.97, 16.96], [2.83, 13.97, 16.96], [1.41, 11.98, 16.96], [4.24, 13.98, 18.96], [5.65, 15.98, 18.96], [0.0, 11.98, 18.96], [4.24, 9.98, 18.96], [1.41, 11.99, 20.96], [2.83, 13.99, 20.96], [2.83, 9.99, 20.96], [1.41, 15.99, 20.97], [4.26, 9.95, 22.97], [5.64, 11.94, 22.97], [5.55, 15.99, 22.86], [4.21, 13.97, 22.92], [1.25, 16.0, 24.86], [2.99, 10.04, 25.08], [2.62, 13.98, 24.76], [1.36, 11.95, 25.01], [3.85, 14.0, 26.79], [0.12, 8.01, 26.87], [5.56, 12.37, 26.95], [4.42, 9.99, 27.09], [5.05, 14.06, 49.04], [3.64, 11.4, 49.03], [5.29, 10.55, 49.28], [3.4, 13.22, 49.28], [2.41, 13.92, 47.77], [0.63, 11.25, 47.77], [2.47, 10.57, 47.71], [0.57, 13.24, 47.72], [5.26, 13.93, 46.11], [3.43, 11.26, 46.1], [5.28, 10.58, 46.14], [3.4, 13.25, 46.14], [2.45, 13.92, 44.55], [0.59, 11.25, 44.55], [2.45, 10.57, 44.55], [0.59, 13.24, 44.55], [5.28, 13.92, 42.96], [3.41, 11.25, 42.96], [5.27, 10.57, 42.96], [3.42, 13.24, 42.96], [2.45, 13.92, 41.37], [0.59, 11.25, 41.37], [2.45, 10.57, 41.37], [0.59, 13.24, 41.37], [5.28, 13.92, 39.79], [3.41, 11.25, 39.79], [5.27, 10.57, 39.78], [3.42, 13.24, 39.79], [2.45, 13.92, 38.2], [0.59, 11.25, 38.2], [2.45, 10.57, 38.2], [0.59, 13.24, 38.2], [5.28, 13.92, 36.61], [3.41, 11.25, 36.61], [5.27, 10.57, 36.61], [3.42, 13.24, 36.61], [2.45, 13.92, 35.02], [0.59, 11.25, 35.02], [2.45, 10.57, 35.02], [0.59, 13.24, 35.02], [5.27, 13.93, 33.43], [3.4, 11.27, 33.47], [5.24, 10.57, 33.49], [3.41, 13.26, 33.41], [2.41, 13.96, 31.86], [0.56, 11.29, 31.96], [2.38, 10.59, 31.94], [0.54, 13.28, 31.76], [5.22, 13.96, 30.16], [3.3, 11.35, 30.36], [5.08, 10.51, 30.51], [3.36, 13.32, 30.24], [2.32, 14.01, 28.69], [0.48, 11.05, 29.07], [2.26, 10.65, 28.93], [0.55, 13.0, 28.53], [5.05, 8.72, 49.04], [3.64, 6.06, 49.03], [5.29, 5.21, 49.28], [3.4, 7.88, 49.28], [2.41, 8.58, 47.77], [0.63, 5.92, 47.77], [2.47, 5.23, 47.71], [0.57, 7.9, 47.72], [5.26, 8.59, 46.11], [3.43, 5.92, 46.1], [5.28, 5.24, 46.14], [3.4, 7.91, 46.14], [2.45, 8.58, 44.55], [0.59, 5.91, 44.55], [2.45, 5.23, 44.55], [0.59, 7.9, 44.55], [5.28, 8.58, 42.96], [3.41, 5.91, 42.96], [5.27, 5.23, 42.96], [3.42, 7.9, 42.96], [2.45, 8.58, 41.37], [0.59, 5.91, 41.37], [2.45, 5.23, 41.37], [0.59, 7.9, 41.37], [5.28, 8.58, 39.79], [3.41, 5.91, 39.79], [5.27, 5.23, 39.78], [3.42, 7.9, 39.79], [2.45, 8.58, 38.2], [0.59, 5.91, 38.2], [2.45, 5.23, 38.2], [0.59, 7.9, 38.2], [5.28, 8.58, 36.61], [3.41, 5.91, 36.61], [5.27, 5.23, 36.61], [3.42, 7.9, 36.61], [2.45, 8.58, 35.02], [0.59, 5.91, 35.02], [2.45, 5.23, 35.02], [0.59, 7.9, 35.02], [5.29, 8.59, 33.44], [3.42, 5.92, 33.45], [5.27, 5.22, 33.46], [3.44, 7.91, 33.43], [2.5, 8.61, 31.84], [0.62, 5.93, 31.93], [2.46, 5.26, 31.88], [0.65, 7.91, 31.85], [5.35, 8.53, 30.27], [3.37, 5.94, 30.21], [5.24, 5.3, 30.36], [3.49, 7.92, 30.24], [2.73, 8.83, 28.67], [0.66, 5.99, 28.87], [2.3, 5.09, 28.86], [0.88, 7.96, 28.66], [5.05, 3.39, 49.04], [3.64, 0.72, 49.03], [5.29, 15.89, 49.28], [3.4, 2.54, 49.28], [2.41, 3.25, 47.77], [0.63, 0.58, 47.77], [2.47, 15.91, 47.71], [0.57, 2.56, 47.72], [5.26, 3.26, 46.11], [3.43, 0.59, 46.1], [5.28, 15.92, 46.14], [3.4, 2.57, 46.14], [2.45, 3.24, 44.55], [0.59, 0.57, 44.55], [2.45, 15.91, 44.55], [0.59, 2.57, 44.55], [5.28, 3.24, 42.96], [3.41, 0.57, 42.96], [5.27, 15.91, 42.96], [3.42, 2.57, 42.96], [2.45, 3.24, 41.37], [0.59, 0.57, 41.37], [2.45, 15.91, 41.37], [0.59, 2.57, 41.37], [5.28, 3.24, 39.79], [3.41, 0.57, 39.79], [5.27, 15.91, 39.78], [3.42, 2.57, 39.79], [2.45, 3.24, 38.2], [0.59, 0.57, 38.2], [2.45, 15.91, 38.2], [0.59, 2.57, 38.2], [5.28, 3.24, 36.61], [3.41, 0.57, 36.61], [5.27, 15.91, 36.61], [3.42, 2.57, 36.61], [2.45, 3.24, 35.02], [0.59, 0.57, 35.02], [2.45, 15.91, 35.02], [0.59, 2.57, 35.02], [5.28, 3.23, 33.44], [3.39, 0.59, 33.44], [5.25, 15.92, 33.43], [3.42, 2.57, 33.44], [2.45, 3.28, 31.88], [0.52, 0.57, 31.83], [2.37, 15.93, 31.9], [0.6, 2.57, 31.81], [5.25, 3.36, 30.33], [3.25, 0.57, 30.24], [5.11, 15.96, 30.22], [3.45, 2.55, 30.32], [2.56, 3.23, 28.73], [0.45, 0.88, 28.82], [2.04, 15.91, 28.88], [0.59, 2.86, 28.55]], "relaxed_positions_A": [[4.04, 1.96, 6.72], [5.23, 3.95, 7.41], [5.23, 7.97, 7.4], [4.07, 5.96, 6.73], [1.42, 7.96, 8.97], [2.84, 1.95, 8.88], [2.84, 5.96, 8.86], [1.42, 3.96, 8.98], [4.21, 5.95, 10.93], [5.63, 7.95, 10.97], [5.64, 3.96, 10.98], [4.22, 1.96, 10.95], [1.41, 3.95, 12.95], [2.83, 5.95, 12.96], [2.83, 1.95, 12.96], [1.41, 7.96, 12.96], [4.24, 1.96, 14.96], [0.0, 3.96, 14.96], [0.0, 7.96, 14.96], [4.24, 5.96, 14.96], [1.41, 7.97, 16.96], [2.83, 1.96, 16.96], [2.83, 5.97, 16.96], [1.41, 3.97, 16.96], [4.24, 5.97, 18.96], [0.0, 7.98, 18.96], [0.0, 3.97, 18.96], [4.24, 1.97, 18.96], [1.41, 3.98, 20.96], [2.83, 5.98, 20.96], [2.83, 1.98, 20.96], [1.41, 7.99, 20.97], [4.23, 2.01, 22.93], [0.04, 4.02, 23.0], [0.1, 7.97, 23.05], [4.27, 5.99, 22.99], [1.66, 7.97, 25.01], [2.7, 1.97, 24.82], [3.03, 5.91, 25.11], [1.43, 4.0, 25.06], [4.43, 5.94, 27.12], [5.07, 15.99, 26.47], [5.62, 3.71, 27.05], [3.89, 2.02, 26.93], [4.04, 9.97, 6.72], [5.23, 11.96, 7.41], [5.23, 15.98, 7.4], [4.07, 13.96, 6.73], [1.42, 15.96, 8.97], [2.84, 9.96, 8.88], [2.84, 13.97, 8.86], [1.42, 11.97, 8.98], [4.21, 13.96, 10.93], [5.63, 15.96, 10.97], [5.64, 11.97, 10.98], [4.22, 9.97, 10.95], [1.41, 11.96, 12.95], [2.83, 13.96, 12.96], [2.83, 9.96, 12.96], [1.41, 15.96, 12.96], [4.24, 9.96, 14.96], [0.0, 11.97, 14.96], [0.0, 15.97, 14.96], [4.24, 13.97, 14.96], [1.41, 15.97, 16.96], [2.83, 9.97, 16.96], [2.83, 13.97, 16.96], [1.41, 11.98, 16.96], [4.24, 13.98, 18.96], [5.65, 15.98, 18.96], [0.0, 11.98, 18.96], [4.24, 9.98, 18.96], [1.41, 11.99, 20.96], [2.83, 13.99, 20.96], [2.83, 9.99, 20.96], [1.41, 15.99, 20.97], [4.26, 9.95, 22.97], [5.64, 11.94, 22.96], [5.55, 15.99, 22.87], [4.22, 13.96, 22.92], [1.25, 16.01, 24.89], [2.98, 10.04, 25.07], [2.63, 13.98, 24.76], [1.36, 11.94, 25.0], [3.84, 14.0, 26.81], [0.12, 7.99, 26.87], [5.57, 12.37, 26.95], [4.42, 9.98, 27.08], [5.04, 14.08, 49.05], [3.64, 11.42, 49.04], [5.29, 10.57, 49.28], [3.39, 13.24, 49.28], [2.4, 13.94, 47.77], [0.63, 11.28, 47.77], [2.47, 10.59, 47.72], [0.56, 13.26, 47.72], [5.26, 13.95, 46.11], [3.43, 11.28, 46.11], [5.28, 10.6, 46.14], [3.4, 13.27, 46.15], [2.45, 13.94, 44.56], [0.58, 11.27, 44.55], [2.44, 10.59, 44.55], [0.59, 13.26, 44.56], [5.27, 13.94, 42.97], [3.41, 11.27, 42.97], [5.27, 10.59, 42.97], [3.42, 13.26, 42.97], [2.45, 13.94, 41.38], [0.58, 11.27, 41.38], [2.44, 10.59, 41.38], [0.59, 13.26, 41.38], [5.27, 13.94, 39.79], [3.41, 11.27, 39.79], [5.27, 10.59, 39.79], [3.42, 13.26, 39.79], [2.45, 13.94, 38.2], [0.58, 11.27, 38.2], [2.44, 10.59, 38.2], [0.59, 13.26, 38.21], [5.27, 13.94, 36.62], [3.41, 11.27, 36.62], [5.27, 10.59, 36.62], [3.42, 13.26, 36.62], [2.45, 13.94, 35.03], [0.58, 11.27, 35.03], [2.44, 10.59, 35.03], [0.59, 13.26, 35.03], [5.27, 13.94, 33.42], [3.4, 11.28, 33.47], [5.24, 10.59, 33.5], [3.4, 13.27, 33.43], [2.41, 13.96, 31.86], [0.55, 11.3, 31.95], [2.37, 10.6, 31.96], [0.53, 13.29, 31.76], [5.22, 13.95, 30.14], [3.29, 11.34, 30.35], [5.07, 10.51, 30.53], [3.36, 13.31, 30.25], [2.31, 13.98, 28.7], [0.45, 11.0, 29.04], [2.23, 10.64, 28.94], [0.54, 12.99, 28.53], [5.04, 8.75, 49.05], [3.64, 6.08, 49.04], [5.29, 5.23, 49.28], [3.39, 7.9, 49.28], [2.4, 8.61, 47.77], [0.63, 5.94, 47.77], [2.47, 5.25, 47.72], [0.56, 7.92, 47.72], [5.26, 8.61, 46.11], [3.43, 5.95, 46.11], [5.28, 5.26, 46.14], [3.4, 7.93, 46.15], [2.45, 8.6, 44.56], [0.58, 5.93, 44.55], [2.44, 5.25, 44.55], [0.59, 7.93, 44.56], [5.27, 8.6, 42.97], [3.41, 5.93, 42.97], [5.27, 5.25, 42.97], [3.42, 7.93, 42.97], [2.45, 8.6, 41.38], [0.58, 5.93, 41.38], [2.44, 5.25, 41.38], [0.59, 7.93, 41.38], [5.27, 8.6, 39.79], [3.41, 5.93, 39.79], [5.27, 5.25, 39.79], [3.42, 7.93, 39.79], [2.45, 8.6, 38.2], [0.58, 5.93, 38.2], [2.44, 5.25, 38.2], [0.59, 7.93, 38.21], [5.27, 8.6, 36.62], [3.41, 5.93, 36.62], [5.27, 5.25, 36.62], [3.42, 7.93, 36.62], [2.45, 8.6, 35.03], [0.58, 5.93, 35.03], [2.44, 5.25, 35.03], [0.59, 7.93, 35.03], [5.29, 8.61, 33.43], [3.43, 5.94, 33.45], [5.27, 5.23, 33.47], [3.44, 7.93, 33.44], [2.5, 8.62, 31.84], [0.62, 5.94, 31.94], [2.46, 5.26, 31.9], [0.64, 7.92, 31.86], [5.34, 8.53, 30.26], [3.36, 5.94, 30.21], [5.22, 5.31, 30.39], [3.48, 7.92, 30.26], [2.72, 8.81, 28.67], [0.65, 5.99, 28.9], [2.26, 5.06, 28.92], [0.87, 7.96, 28.67], [5.04, 3.41, 49.05], [3.64, 0.74, 49.04], [5.29, 15.91, 49.28], [3.39, 2.57, 49.28], [2.4, 3.27, 47.77], [0.63, 0.6, 47.77], [2.47, 15.93, 47.72], [0.56, 2.58, 47.72], [5.26, 3.28, 46.11], [3.43, 0.61, 46.11], [5.28, 15.94, 46.14], [3.4, 2.6, 46.15], [2.45, 3.26, 44.56], [0.58, 0.6, 44.55], [2.44, 15.93, 44.55], [0.59, 2.59, 44.56], [5.27, 3.26, 42.97], [3.41, 0.6, 42.97], [5.27, 15.93, 42.97], [3.42, 2.59, 42.97], [2.45, 3.26, 41.38], [0.58, 0.6, 41.38], [2.44, 15.93, 41.38], [0.59, 2.59, 41.38], [5.27, 3.26, 39.79], [3.41, 0.6, 39.79], [5.27, 15.93, 39.79], [3.42, 2.59, 39.79], [2.45, 3.26, 38.2], [0.58, 0.6, 38.2], [2.44, 15.93, 38.2], [0.59, 2.59, 38.21], [5.27, 3.26, 36.62], [3.41, 0.6, 36.62], [5.27, 15.93, 36.62], [3.42, 2.59, 36.62], [2.45, 3.26, 35.03], [0.58, 0.6, 35.03], [2.44, 15.93, 35.03], [0.59, 2.59, 35.03], [5.28, 3.25, 33.43], [3.39, 0.6, 33.44], [5.25, 15.93, 33.44], [3.42, 2.58, 33.45], [2.45, 3.29, 31.87], [0.51, 0.57, 31.83], [2.37, 15.94, 31.9], [0.59, 2.57, 31.81], [5.25, 3.36, 30.32], [3.25, 0.56, 30.23], [5.12, 15.94, 30.22], [3.45, 2.54, 30.33], [2.57, 3.21, 28.71], [0.47, 0.89, 28.85], [2.04, 15.89, 28.89], [0.58, 2.85, 28.55]], "largest_force_eV_per_A": 0.078}, "run_times": ["structure search with the learned potential PET-MAD and D3 (256 atoms): 680 s on 16 vCPUs (AMD EPYC).", "r²SCAN+rVV10 potentials and edges of a bulk crystal in our DFT code, 2 runs (4 atoms): 4 to 7 s each on 16 vCPUs (AMD EPYC, Intel Xeon).", "HSE06 band edges of a bulk crystal in our DFT code, 2 runs (4 atoms): 9 to 13 s each on 16 vCPUs (AMD EPYC, Intel Xeon).", "r²SCAN+rVV10 relaxation of a slab in our DFT code, 3 runs (88 to 256 atoms): 90 to 823 s each on 16 vCPUs (AMD EPYC).", "r²SCAN+rVV10 single point of a slab in our DFT code, 3 runs (88 to 256 atoms): 55 to 471 s each on 16 vCPUs (AMD EPYC, Intel Xeon)."]}